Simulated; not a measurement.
{"formula": "Ba7In(BO3)6", "space_group": "R-3", "property": "magnetic ground state among collinear orders", "method": {"name": "r²SCAN", "program": "dft", "known_error": "On oxides and halides that come out as metals without a U in our tests, it told rightly whether a magnet has a net moment or is an antiferromagnet in 25 of 44, and gave moments to 32 of 38 that have no magnetic order. Its competing phases and elements may have used one too. Put on one zero, their energies agreed within 0.13 meV per atom in nine of ten, but about one magnetic run in fifty ended in another state."}, "notes": ["The moments are spins alone, and a site's is that within a sphere whose radius is about 0.4 of its atom's shortest bond.", "A label such as O1 counts that element's sites, in the structure's order.", "Without a U, r²SCAN can turn an insulating oxide or halide with moments into a metal.", "r²SCAN can give a metal moments that are too large, or that the real one lacks, and can choose the wrong order."], "caution": "Some of these results are doubtful; see the notes after them.", "structure": {"cell": {"a": 13.118, "c": 9.694}, "sites": [["Ba", "3a", 0, 0, 0], ["Ba", "18f", 0.0413, 0.4678, 0.3038], ["In", "3b", 0, 0, 0.5], ["B", "18f", 0.0576, 0.1954, 0.2505], ["O", "18f", 0.0034, 0.2531, 0.1973], ["O", "18f", 0.0387, 0.1593, 0.3881], ["O", "18f", 0.043, 0.867, 0.1714]], "relaxed_in": "r²SCAN", "starting_structure": "a guess, made by putting other elements into another crystal's structure, and relaxing or resizing it with learned potentials"}, "values": {"magnetic_order": "ferromagnetic", "kind_of_order_is_decided_in_this_method": false, "net_moment_μB_per_formula_unit": 1.0, "magnetisation_T": 0.024, "site_moments_μB": {"O1": 0.05, "O3": 0.05}, "spin_polarisation_at_fermi_level_percent": -100, "whole_band_gap_of_the_insulating_spin_eV": 4.74, "list_of_orders": [{"order": "parallel spins", "energy_meV_per_magnetic_atom": 0}, {"order": "no moments", "energy_meV_per_magnetic_atom": 4.2}]}, "ground_state": {"method": "r²SCAN", "program": "dft", "energy_above_hull_meV_per_atom": 8}, "notes_on_the_results": {"notes": ["By their coarse meshes of k-points, the list's energies can be several meV off.", "The polarisation is averaged over about 0.1 eV, and is negative since it favours the minority spin.", "The magnetic order is undecided, since no order with opposed spins was tried. The values are for parallel spins.", "This is the lowest state found from two collinear starts. The list's distances and energies, per magnetic atom, are from rougher runs with fewer k-points, on the structure relaxed from parallel spins. With the full k-points, and relaxed only where that promised a gain, the best other state lies 4.2 meV per magnetic atom higher. The atoms that count as magnetic here are 2/3 of the O.", "The ground state's Fermi level lies less than 0.1 eV below a gap of about 4.5 eV, with 1 hole between them for every 32 atoms. A functional without exact exchange, or a high symmetry, can spread out a carrier that the real crystal traps. It is a half-metal, with its gap in the majority spin."]}}